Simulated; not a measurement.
{"series": "Reactions with (CH3)2NNH2 in the gas: protolysis, by its H–CH3N(CH3)NH, at a precursor's acac", "what_changes": "the precursor, which may be a fragment of one or the product of its earlier exchanges, and may never have been made", "about": "These values are gathered from the members' own records, and the series may have further members that aren't given here. A pair of members is compared in the methods that have both. The methods disagree on it if two put it in opposite orders, each by more than any stated margin, and it's otherwise too close to tell if one is within that margin. Signs are counted likewise. A percentage is null where the mean size is within the margin. Agreement between methods doesn't show that they're right.", "quantities": [{"quantity": "the reaction's enthalpy at 298 K, in kJ/mol", "methods_and_checks": ["Single points in def2-TZVPD in PySCF, on ωB97X-D3(BJ) structures (or in a few cases ωB97X-V's) that the learned potential OrbMol-v2 proposed, with harmonic thermal terms. Each is one reaction of free molecules in the gas, which was listed by rule, and the pair may react faster in another way. Against measurements on small molecules, ωB97M-V missed three of our five marks. Its reaction enthalpies are off by 7 kJ/mol on average (8%) in 27 cases with no transition metal, which passed, and by 20 (24%) in 14 with one, which missed. Its 16 rates of abstraction are off threefold on average, which passed. Its 12 other rates are off twentyfold, and their changes between like cases by 106%, which missed. The worst are its only two of transition metals: Ti(NMe2)4 with NH3 is ten million times too slow, for no known reason, and Fe(CO)4 with H2, which changes spin, 20,000 times too fast. Its 20 activation energies are off by 7 kJ/mol (42%), which missed. In that order CCSD(T), which lacks that Ti case, is off by 6%, 16%, elevenfold, eightfold and 21%. Four more cases have no calculated rate. Nearly all the rates are of silanes and germanes, and none is of Mo, W, Ru, Rh or Ir, nor of an exchange between centres, a silylation, an addition to an oxo or a transfer of O."], "members": [{"member": "Co(acac)2 + (CH3)2NNH2 → Co(CH3N(CH3)NH)(acac) + Hacac (acac is acetylacetonate, C5H7O2) (Co(acac)2 as a quartet) (Co(CH3N(CH3)NH)(acac) as a quartet)", "note": "Its own record has doubts.", "ωB97M-V": 132.6, "PW6B95-D3(BJ)": 132.2, "PBE0-D3(BJ)": 128.9, "r²SCAN-D4": 121.2}, {"member": "Cu(acac)2 + (CH3)2NNH2 → Cu(CH3N(CH3)NH)(acac) + Hacac (acac is acetylacetonate, C5H7O2)", "ωB97M-V": 68.2, "PW6B95-D3(BJ)": 66.1, "PBE0-D3(BJ)": 64.5, "r²SCAN-D4": 72.5}, {"member": "Ir(acac)(CO)2 + (CH3)2NNH2 → Ir(CH3N(CH3)NH)(CO)2 + Hacac (acac is acetylacetonate, C5H7O2)", "ωB97M-V": 66.9, "PW6B95-D3(BJ)": 64.2, "PBE0-D3(BJ)": 58.9, "r²SCAN-D4": 60.1}, {"member": "Ir(acac)(cod) + (CH3)2NNH2 → Ir(CH3N(CH3)NH)(cod) + Hacac (acac is acetylacetonate, C5H7O2) (cod is 1,5-cyclooctadiene, C8H12)", "ωB97M-V": 101.0, "PW6B95-D3(BJ)": 97.7, "PBE0-D3(BJ)": 92.2, "r²SCAN-D4": 95.2}, {"member": "MoO2(acac)2 + (CH3)2NNH2 → MoO2(CH3N(CH3)NH)(acac) + Hacac (acac is acetylacetonate, C5H7O2)", "ωB97M-V": 38.1, "PW6B95-D3(BJ)": 29.8, "PBE0-D3(BJ)": 23.2, "r²SCAN-D4": 28.9}, {"member": "Ni(acac)2 + (CH3)2NNH2 → Ni(CH3N(CH3)NH)(acac) + Hacac (acac is acetylacetonate, C5H7O2) (Ni(acac)2 as a triplet)", "note": "Its own record has doubts.", "ωB97M-V": 67.3, "PW6B95-D3(BJ)": 61.8, "PBE0-D3(BJ)": 64.0, "r²SCAN-D4": 32.5}, {"member": "Pt(acac)2 + (CH3)2NNH2 → Pt(CH3N(CH3)NH)(acac) + Hacac (acac is acetylacetonate, C5H7O2)", "note": "Its own record has doubts.", "ωB97M-V": 55.5, "PW6B95-D3(BJ)": 53.6, "PBE0-D3(BJ)": 51.7, "r²SCAN-D4": 56.4}, {"member": "Rh(acac)(cod) + (CH3)2NNH2 → Rh(CH3N(CH3)NH)(cod) + Hacac (acac is acetylacetonate, C5H7O2) (cod is 1,5-cyclooctadiene, C8H12)", "ωB97M-V": 98.1, "PW6B95-D3(BJ)": 93.7, "PBE0-D3(BJ)": 87.0, "r²SCAN-D4": 88.1}, {"member": "Ru(acac)2(CO)2 + (CH3)2NNH2 → Ru(CH3N(CH3)NH)(acac)(CO)2 + Hacac (acac is acetylacetonate, C5H7O2)", "ωB97M-V": 69.6, "PW6B95-D3(BJ)": 61.7, "PBE0-D3(BJ)": 56.6, "r²SCAN-D4": 58.5}], "agreement": {"margin": 4.0, "all methods": {"on_each_member's_sign": {"agree": 9, "disagree": 0}, "on_each_pair's_order": {"agree": 25, "disagree": 3, "too_close_to_tell": 8}}, "PW6B95-D3(BJ) against ωB97M-V": {"on_each_member's_sign": {"agree": 9, "disagree": 0}, "on_each_pair's_order": {"agree": 29, "disagree": 0, "too_close_to_tell": 7}, "mean_difference": -4.06, "mean_absolute_difference_as_percent_of_the_mean_size": 5.2, "mean_absolute_difference_in_changes_between_members_as_percent_of_their_mean_size": 10.0}, "PBE0-D3(BJ) against ωB97M-V": {"on_each_member's_sign": {"agree": 9, "disagree": 0}, "on_each_pair's_order": {"agree": 29, "disagree": 0, "too_close_to_tell": 7}, "mean_difference": -7.81, "mean_absolute_difference_as_percent_of_the_mean_size": 10.1, "mean_absolute_difference_in_changes_between_members_as_percent_of_their_mean_size": 16.2}, "r²SCAN-D4 against ωB97M-V": {"on_each_member's_sign": {"agree": 9, "disagree": 0}, "on_each_pair's_order": {"agree": 25, "disagree": 1, "too_close_to_tell": 10}, "mean_difference": -9.32, "mean_absolute_difference_as_percent_of_the_mean_size": 13.5, "mean_absolute_difference_in_changes_between_members_as_percent_of_their_mean_size": 35.8}}}, {"quantity": "the enthalpy of the fastest path's highest saddle over the free reactants at 298 K, in kJ/mol", "methods_and_checks": ["Single points in def2-TZVPD in PySCF, on ωB97X-D3(BJ) structures (or in a few cases ωB97X-V's) that the learned potential OrbMol-v2 proposed, with harmonic thermal terms. Each is one reaction of free molecules in the gas, which was listed by rule, and the pair may react faster in another way. Against measurements on small molecules, ωB97M-V missed three of our five marks. Its reaction enthalpies are off by 7 kJ/mol on average (8%) in 27 cases with no transition metal, which passed, and by 20 (24%) in 14 with one, which missed. Its 16 rates of abstraction are off threefold on average, which passed. Its 12 other rates are off twentyfold, and their changes between like cases by 106%, which missed. The worst are its only two of transition metals: Ti(NMe2)4 with NH3 is ten million times too slow, for no known reason, and Fe(CO)4 with H2, which changes spin, 20,000 times too fast. Its 20 activation energies are off by 7 kJ/mol (42%), which missed. In that order CCSD(T), which lacks that Ti case, is off by 6%, 16%, elevenfold, eightfold and 21%. Four more cases have no calculated rate. Nearly all the rates are of silanes and germanes, and none is of Mo, W, Ru, Rh or Ir, nor of an exchange between centres, a silylation, an addition to an oxo or a transfer of O."], "members": [{"member": "Cu(acac)2 + (CH3)2NNH2 → Cu(CH3N(CH3)NH)(acac) + Hacac (acac is acetylacetonate, C5H7O2)", "ωB97M-V": 41.8, "PW6B95-D3(BJ)": 44.4, "PBE0-D3(BJ)": 34.4, "r²SCAN-D4": 27.7}, {"member": "Ir(acac)(CO)2 + (CH3)2NNH2 → Ir(CH3N(CH3)NH)(CO)2 + Hacac (acac is acetylacetonate, C5H7O2)", "ωB97M-V": 55.8, "PW6B95-D3(BJ)": 61.7, "PBE0-D3(BJ)": 57.1, "r²SCAN-D4": 52.6}, {"member": "Ir(acac)(cod) + (CH3)2NNH2 → Ir(CH3N(CH3)NH)(cod) + Hacac (acac is acetylacetonate, C5H7O2) (cod is 1,5-cyclooctadiene, C8H12)", "ωB97M-V": 67.8, "PW6B95-D3(BJ)": 73.9, "PBE0-D3(BJ)": 62.8, "r²SCAN-D4": 57.3}, {"member": "Pt(acac)2 + (CH3)2NNH2 → Pt(CH3N(CH3)NH)(acac) + Hacac (acac is acetylacetonate, C5H7O2)", "note": "Its own record has doubts.", "ωB97M-V": 87.8, "PBE0-D3(BJ)": 83.6, "r²SCAN-D4": 75.1}, {"member": "Rh(acac)(cod) + (CH3)2NNH2 → Rh(CH3N(CH3)NH)(cod) + Hacac (acac is acetylacetonate, C5H7O2) (cod is 1,5-cyclooctadiene, C8H12)", "ωB97M-V": 74.0, "PW6B95-D3(BJ)": 79.0, "PBE0-D3(BJ)": 75.4, "r²SCAN-D4": 68.2}, {"member": "Ru(acac)2(CO)2 + (CH3)2NNH2 → Ru(CH3N(CH3)NH)(acac)(CO)2 + Hacac (acac is acetylacetonate, C5H7O2)", "ωB97M-V": 71.1, "PW6B95-D3(BJ)": 76.2, "PBE0-D3(BJ)": 67.2, "r²SCAN-D4": 69.3}], "agreement": {"margin": 4.0, "all methods": {"on_each_member's_sign": {"agree": 6, "disagree": 0}, "on_each_pair's_order": {"agree": 13, "disagree": 0, "too_close_to_tell": 2}}, "PBE0-D3(BJ) against ωB97M-V": {"on_each_member's_sign": {"agree": 6, "disagree": 0}, "on_each_pair's_order": {"agree": 13, "disagree": 0, "too_close_to_tell": 2}, "mean_difference": -2.97, "mean_absolute_difference_as_percent_of_the_mean_size": 5.8, "mean_absolute_difference_in_changes_between_members_as_percent_of_their_mean_size": 22.0}, "r²SCAN-D4 against ωB97M-V": {"on_each_member's_sign": {"agree": 6, "disagree": 0}, "on_each_pair's_order": {"agree": 13, "disagree": 0, "too_close_to_tell": 2}, "mean_difference": -8.02, "mean_absolute_difference_as_percent_of_the_mean_size": 12.1, "mean_absolute_difference_in_changes_between_members_as_percent_of_their_mean_size": 32.9}, "PW6B95-D3(BJ) against ωB97M-V": {"on_each_member's_sign": {"agree": 5, "disagree": 0}, "on_each_pair's_order": {"agree": 8, "disagree": 0, "too_close_to_tell": 2}, "mean_difference": 4.94, "mean_absolute_difference_as_percent_of_the_mean_size": 8.0, "mean_absolute_difference_in_changes_between_members_as_percent_of_their_mean_size": 9.9}}}]}